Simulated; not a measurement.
{"property": "how strain changes a point defect's energies", "host": "silicon", "formula": "Si", "defect": "As on a site of Si paired with an interstitial O", "symbol": "As_Si–O_i", "method": "Plane-wave PAW DFT, in a supercell of 256 sites with one k-point away from Γ, Gaussian smearing of 0.01 eV and no symmetry, at 0 K and without vibrations, dispersion or spin–orbit coupling. Each charge starts from its own lowest site, structure and spin, which a search of many sites, rebonded shapes and random moves had found in r²SCAN and HSE06, without strain and with an older build. HSE06 relaxed the atoms to 0.005 eV/Å without strain, and to 0.01 at each strain of the series. DD-r²SCAN and r²SCAN each moved the atoms again, without strain. Each method has its own lattice and elastic constants, and its cutoff's middle is 510 eV in HSE06, 570 eV in DD-r²SCAN and 570 eV in r²SCAN. DD-r²SCAN is a dielectric-dependent global hybrid on r²SCAN, whose 8.5% of exact exchange is the inverse of r²SCAN's optical permittivity. G₀W₀ gives only the slope of the host's gap, on r²SCAN's orbitals and lattice and among 6×6×6 k-points, and warned that its gap or screening isn't converged. Each relaxed cell was searched for lower electronic states. A strained one starts from the unstrained structure and magnetic order, so another form may come lower under strain. Dipoles come from the stress less the perfect supercell's, averaged over the defect's own symmetry. Charged formation energies have Kumagai and Oba's correction, with r²SCAN's static permittivity and its slope in the strain. Their dipoles take the band edge's own slope, in place of the program's estimated offset.", "known_error": "Against measurements, and as a share of their mean size, HSE06 missed the volumes of 12 dopants in Si, Ge, GaAs and diamond by 20% on average, the pressure shifts of 16 levels in Si, Ge, GaAs and InP by 19%, and the traceless dipoles of 6 defects in Si and diamond by 26%, with every clear sign right. Most of those levels' shifts are largely the band's own. No other host was checked, and so no oxide or nitride.", "definitions": "Strain and stress are positive in tension. The conventional cell's a lies along x and its b in the plane of x and y, and tensors are listed as xx, yy, zz, yz, xz and xy. The elastic dipole is minus the formation energy's slope in the strain, with the atoms' chemical potentials fixed. The relaxation volume is that energy's slope in the pressure, where 1 Å³ is 6.24 meV/GPa. It's the crystal's change of volume at a fixed number of sites. An atom's listed neighbours are only its nearest, and may leave out bonds that are over about a tenth longer. A charged defect's values depend on where its electrons go, and have the Fermi level tied to the valence band's top unless they name the conduction band. Where a strain splits either edge, dipoles and slopes take its mean, while the series takes the highest valence state and the lowest conduction one. Under biaxial strain the crystal is a film on the named plane with a free face, and under uniaxial stress a bar along the named direction with free sides, both by linear elasticity. Slopes are for the printed orientation under each equivalent plane or direction. The series takes at each sign the one that lowers the energy most, as if the defect could turn.", "notes": [], "host_crystal": {"space_group": "Fd-3m", "a_b_c_Å": {"HSE06": [5.439, 5.439, 5.439], "DD-r²SCAN": [5.438, 5.438, 5.438], "r²SCAN": [5.444, 5.444, 5.444]}, "volume_per_atom_Å3": {"HSE06": 20.11, "DD-r²SCAN": 20.1, "r²SCAN": 20.17}, "bulk_modulus_GPa": {"HSE06": 98, "DD-r²SCAN": 99, "r²SCAN": 97}, "elastic_constants_in_HSE06_GPa": {"C11": 169, "C12": 63, "C44": 81}, "band_gap_eV": {"HSE06": 1.14, "DD-r²SCAN": 1.13, "r²SCAN": 0.77}, "gap_under_pressure_meV_per_GPa": {"HSE06": -17.8, "DD-r²SCAN": -17.0, "r²SCAN": -17.7, "G₀W₀": -15.4}, "dipole_to_add_per_unit_charge_for_the_conduction_band_in_HSE06_eV": [-1.7, -1.7, -1.7, 0.0, 0.0, 0.0]}, "states": [{"charge": 1, "net_spin_μB": 0, "structure_in_HSE06": {"point_group_within_0.04_Å": "m", "in_words": "One O lies between the sites, with 2 Si at 1.60 to 1.62 Å. One As has 4 Si at 2.37 to 2.43 Å, and lies 0.18 Å from a site of Si, which in the perfect crystal has 4 neighbours at a mean 2.35 Å. The host's other largest moves are Si by 0.42 Å and Si by 0.41 Å.", "nearest_atoms_Å": ["O 0.22 1.03 1.03", "As -0.22 -1.03 -1.03", "Si 1.36 0.24 0.24", "Si -0.53 2.05 2.05", "Si 1.16 -2.40 -2.40", "Si -1.64 0.48 -2.29", "Si -1.64 -2.29 0.48"]}, "elastic_dipole_eV": {"HSE06": [8.7, 8.7, 8.7, 4.8, -5.0, -5.0], "DD-r²SCAN": [8.6, 8.7, 8.7, 4.9, -5.1, -5.1], "r²SCAN": [8.6, 8.6, 8.6, 4.8, -5.0, -5.0]}, "relaxation_volume_Å3": {"HSE06": 14.3, "DD-r²SCAN": 14.0, "r²SCAN": 14.2}, "relaxation_volume_with_the_Fermi_level_at_the_conduction_band_Å3": {"HSE06": 11.4, "DD-r²SCAN": 11.3, "r²SCAN": 11.4}, "slopes_of_the_formation_energy": {"meV_per_%_of_biaxial_strain": {"(0 0 1), (0 1 0), (1 0 0)": {"HSE06": -110, "DD-r²SCAN": -110, "r²SCAN": -109}}, "meV_per_%_of_strain_under_uniaxial_stress": {"[1 1 0], [1 0 1]": {"HSE06": 2, "DD-r²SCAN": 3, "r²SCAN": 3}, "[1 -1 0], [1 0 -1]": {"HSE06": -104, "DD-r²SCAN": -106, "r²SCAN": -105}, "[0 1 1]": {"HSE06": -102, "DD-r²SCAN": -104, "r²SCAN": -102}, "[0 1 -1]": {"HSE06": 0, "DD-r²SCAN": 1, "r²SCAN": 0}}}}], "agreement_of_the_methods": "Each of the defect's volumes and slopes has 3 methods. Of the 5 that aren't close to zero, they agree on every sign, and their range is a median 1% of the largest size.", "series_in_HSE06": {"hydrostatic_pressure": {"volume_change_%": [-1.5, 0.0, 1.5], "pressure_GPa": [1.52, 0.0, -1.42], "band_gap_eV": [1.109, 1.136, 1.162], "charge_+1": {"change_in_formation_energy_meV": [132, 0, -129], "the_same_at_the_conduction_band_meV": [105, 0, -103], "mean_distance_from_O_to_its_2_nearest_Si_Å": [1.61, 1.61, 1.61], "mean_distance_from_As_to_its_4_nearest_Si_Å": [2.391, 2.404, 2.418]}}, "biaxial_strain_on_(0 0 1)_unless_another_is_named": {"strain_%": [-2.0, -1.0, 0.0, 1.0, 2.0], "stress_GPa": [-3.92, -1.9, 0.0, 1.8, 3.49], "volume_change_per_unit_strain": 1.26, "band_gap_eV": [0.89, 1.015, 1.136, 0.965, 0.8], "rise_of_the_valence_top_beyond_its_mean_slope_meV": [97, 46, 0, 86, 169], "what_spin–orbit_coupling_would_add_to_that_rise_meV": [0, 0, 0, -14, -15], "charge_+1": {"change_in_formation_energy_meV": [312, 155, 0, -24, -52], "the_same_at_the_conduction_band_meV": [66, 34, 0, -195, -388], "mean_distance_from_O_to_its_2_nearest_Si_Å": [1.611, 1.61, 1.61, 1.61, 1.611], "mean_distance_from_As_to_its_4_nearest_Si_Å": [2.382, 2.393, 2.404, 2.415, 2.427]}}, "uniaxial_stress_along_[1 1 0]_unless_another_is_named": {"strain_%": [-1.0, 0.0, 1.0], "stress_GPa": [-1.76, 0.0, 1.7], "volume_change_per_unit_strain": 0.59, "band_gap_eV": [1.027, 1.136, 1.048], "rise_of_the_valence_top_beyond_its_mean_slope_meV": [74, 0, 40], "what_spin–orbit_coupling_would_add_to_that_rise_meV": [-13, 0, -5], "charge_+1": {"direction": ["[1 1 0]", null, "[1 -1 0]"], "change_in_formation_energy_meV": [71, 0, -64], "the_same_at_the_conduction_band_meV": [-38, 0, -152], "mean_distance_from_O_to_its_2_nearest_Si_Å": [1.61, 1.61, 1.611], "mean_distance_from_As_to_its_4_nearest_Si_Å": [2.399, 2.404, 2.41]}}}, "run_times": ["HSE06 relaxation and search for lower states of the perfect supercell, in the DFT code (256 atoms): 48 s on one H200.", "HSE06 relaxation and search for lower states, in the DFT code (257 atoms): 59 s on one H200.", "HSE06 relaxations and searches for lower states under strain of the perfect supercell, in the DFT code, 4 runs (256 atoms): 83 to 147 s each on one H200.", "HSE06 relaxations and searches for lower states under strain, in the DFT code (257 atoms): 365 s on one H200.", "DD-r²SCAN relaxation and search for lower states of the perfect supercell, in the DFT code (256 atoms): 62 s on one H200.", "DD-r²SCAN relaxation and search for lower states, in the DFT code (257 atoms): 65 s on one H200.", "r²SCAN relaxation and search for lower states of the perfect supercell, in the DFT code (256 atoms): 229 s on 16 vCPUs (AMD EPYC).", "r²SCAN relaxation and search for lower states, in the DFT code (257 atoms): 209 s on 16 vCPUs (AMD EPYC)."]}